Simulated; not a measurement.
{"film": "amorphous In–Ga oxide (In:Ga = 2:1)", "defect": "one H in an oxygen vacancy", "series": "Single H atoms in oxygen vacancies in amorphous In–Ga oxide (In:Ga = 2:1), from site to site", "method": "Plane-wave PAW DFT in our DFT code, at the one k-point (¼, ¼, ¼) and at the film's own fixed lattice. r²SCAN found the structures, with the middle of a smooth cutoff at 330 eV in the searches and then at 540 eV. HSE06, DD-PBE0 and HISS are single points at those structures, at 510 eV. DD-PBE0 has 1/ε∞ = 0.259 of exact exchange, by the film's calculated ε∞, and HISS is a double range-separated hybrid. An even number of electrons was relaxed without spin, and then tested for a lower magnetic state in r²SCAN, but in the hybrids only at saddles with a narrow gap. \"HSE06, relaxed\" is no single point, but has each structure converged again in HSE06. At each charge DFT relaxed starting structures about the site, and for a full shell that stayed there a learned potential proposed more. The lowest form at the site was taken, which needn't be the lowest in the cell. Where hops were searched, it then settled, step by step, into any lower minimum that it reaches with its electrons kept, either over less than 0.2 eV or, if that minimum is no hop away, by a way no higher than its lowest hop. Values are for the settled form unless they say otherwise. Only forms with the H on metal were searched, and a hydroxyl beside trapped electrons may lie lower. Further electrons count as the defect's if a metal within 4.2 Å of the H has a good share of them, so their trap may be a new bond beside it. Some starts at −1 moved metals or an O by 1 to 3 Å to make room for one, and how fast such a form arises is unknown. The learned potential followed up only the first round of those starts, and only where that gave a new or lower form. A hop moves an O or H by over 1.5 Å to another site, or changes what an H is bonded to. It keeps any trapped electrons at every minimum and saddle on its way, and in r²SCAN has a barrier back of at least 0.15 eV. Its barrier is r²SCAN's highest saddle over the start, with no zero-point energy or correction for images. Where it has several, those within 0.1 eV of that one were tested too, and some lower ones, as where its prefactor is large. Its rate adds the waiting time over any of them that lengthens the wait by a quarter or more in some method. An untested one may still be the slowest. A rate is along that one way, and counts no time in any minimum but the start. A hop's end may fall further. A single hop may be undone, so these aren't the activation energies of diffusion. Climbing-image nudged elastic bands (NEBs) ran towards the likeliest neighbouring minima. A saddle was sought at each hump, and any that converged was relaxed down both sides, until saddles, or NEBs with no hump, joined the two ends, or a few rounds had run. The lowest hops found are given, with each sort of end in turn. Rates are from harmonic transition-state theory with quantum modes and no thermal expansion, times Skodje and Truhlar's tunnelling factor for a parabolic barrier. A prefactor is one saddle's rate divided by exp(−barrier/kT), so it includes the zero-point energy, which the barrier leaves out. Every method's rate has r²SCAN's prefactor, in which any other mode within 15 cm⁻¹ of zero counts as 15. The modes are the whole cell's, at the lower cutoff. Structures and charges are r²SCAN's. In, Ga and Zn count as bonded to O within 2.65, 2.35 and 2.5 Å, and to H within 2.45, 2.2 and 2.25. A bond to O is broken or made if it passes that by 0.15 Å on both sides. Coordinates are in Å from the O, the vacant site, the H or the middle of two H.", "film's_making": "The film is modelled by 8 cubic, periodic and stoichiometric cells of 180 atoms, with no surface and no hydrogen of their own. A learned potential cooled each from a melt, at 10 K/ps from 1,900 to 700 K, at no pressure. r²SCAN relaxed the cells to zero pressure, though a cube keeps a shear stress of about 1 GPa, and aged them: it put a vacancy (neutral, and +2) or a proton at each O, or a hydride beside each metal atom, relaxed, undid that and relaxed again, and kept any form that was over 0.04 eV lower with no O–O or metal–metal bond. A wider search can still find lower ones. A sputtered or ALD film isn't made so, and its structure may differ.", "known_errors": "At 34 sites r²SCAN's search was repeated with twice the effort and another seed. Of their 50 lowest barriers, 37 stayed within 0.05 eV. The rest moved by a median of 24%, and three several-fold, mostly as the defect began in another form. At the full cutoff and with opposite finite differences, 12 hops' r²SCAN prefactors moved by 0.08 of a decade (root mean square; 20%), but the harmonic approximation itself wasn't tested. Converged again in cells eight times as large, in r²SCAN at the lower cutoff, 61 barriers moved by 0.10 eV (root mean square; 12% of their mean), and most where the defect rearranges the film widely. Nine more had saddles whose filled level lay over r²SCAN's conduction edge or within 0.3 eV of it, and at least four of those ionised. Even with their electrons kept at the defect, the nine fell by 25% on average (17% in HSE06 at those structures), and two by over 75%. At the same structures, 31 r²SCAN barriers differed in VASP by 0.05 eV (root mean square; 6%). Against the RPA at the same structures, 36 barriers of defects with H were on average 12% lower in r²SCAN, and 7 to 8% in HSE06 and DD-PBE0, while HISS's scattered by 12%. For 24 of bare vacancies, the root mean square difference was 5% in HSE06 and DD-PBE0, 10% in r²SCAN and 14% in HISS.", "lab_check": "We found no measured barrier or rate that is known to be this defect's, so these values are unchecked. Models of films' anneals and transistors' drift that were built on like calculations have missed their tests against measurements.", "cell": {"atoms": "In48 Ga24 O108", "side_Å": 13.28, "film's_density_g/cm³": 6.44}, "site": "cell 6, site 137 (In2Ga), an O that was chosen at random, apart from its cell's others", "charges": [{"charge": "+1", "start": {"vacant_O_site_in_the_perfect_film": {"its_metals_(and_how_many_O_each_has)": "Ga at 1.84 Å (4 O), In at 2.11 Å (5 O), In at 2.20 Å (6 O)", "Bader_charge_e": -1.32, "electron's_potential_energy_over_the_mean_at_O_eV": 0.14}, "hydrogen_is": "H on metal", "hydrogen": [{"nearest_O_Å": 2.686, "its_metals": "Ga at 1.65 Å (3 O), In at 2.11 Å (5 O)", "Bader_charge_e": -0.48}]}, "search": "36 relaxations at neighbouring places, 33 NEBs and 41 saddles", "hops": [{"hop": "from H on metal to a hydroxyl", "saddles_on_the_way": 1, "H_moves_Å": [2.02], "film's_change": {"furthest_move": "O by 0.84 Å", "move_over_0.5_Å": "3 O", "bonds_broken": "1 In–O and 1 Ga–O", "bonds_made": "1 In–O"}, "saddle": {"its_unstable_mode_moves_most": "H", "hydrogen": [{"nearest_O_Å": 1.521, "its_metals": "Ga at 1.84 Å (3 O)", "Bader_charge_e": -0.1}], "atoms_within_3.5_Å_of_the_moving_H_xyz": "H 0.00 0.00 0.00; O -1.33 -0.55 -0.50; Ga 1.28 -0.83 1.02; In 0.97 2.21 0.50; O 0.16 -1.06 2.48; O 1.36 -2.45 0.15; In -2.56 1.16 -0.22; In -1.10 -0.54 -2.63; O -1.18 2.77 0.18; O -2.65 0.39 1.78; O 0.70 0.38 -3.13; O -2.02 1.52 -2.22; O 0.69 2.09 2.56; In 2.27 1.25 -2.18; O 0.92 2.94 -1.51; In -0.94 0.60 3.27", "imaginary_wavenumber_cm⁻¹": 1257}, "end": {"hydrogen_is": "a hydroxyl", "hydrogen": [{"nearest_O_Å": 0.971, "next_O_Å": 2.4, "between_those_O_Å": 3.28, "nearest_O's_metals": "In at 2.21 Å (5 O), In at 2.24 Å (6 O), In at 2.49 Å (6 O)", "Bader_charge_e": 0.57}], "trapped_electrons": {"of_the_highest_filled_level": "Ga with 3 O has 19% (and gains 0.59 e), In with 4 O has 18% (and gains 0.57 e)", "closest_of_those_metals": "Ga–In at 2.79 Å, against 3.45 in the perfect film"}}, "end_over_the_start_eV": {"r²SCAN": -0.08, "HSE06": -0.13, "DD-PBE0": -0.11, "HISS": 0.03, "HSE06, relaxed": -0.16}, "barrier_eV": {"r²SCAN": 1.15, "HSE06": 1.27, "DD-PBE0": 1.3, "HISS": 1.6, "HSE06, relaxed": 1.25}, "barrier's_range_across_methods": {"eV": 0.45, "percent_of_their_mean": 34}, "zero-point_change_eV": -0.1, "rates": {"100 °C": {"prefactor_THz": 1700.0, "log10_of_the_rate_per_second": {"r²SCAN": -0.3, "HSE06": -1.9, "DD-PBE0": -2.3, "HISS": -6.3, "HSE06, relaxed": -1.7}, "range_in_decades": 6.0, "H's_rate_over_D's": 3.9}, "250 °C": {"prefactor_THz": 500.0, "log10_of_the_rate_per_second": {"r²SCAN": 3.6, "HSE06": 2.5, "DD-PBE0": 2.2, "HISS": -0.7, "HSE06, relaxed": 2.6}, "range_in_decades": 4.3, "H's_rate_over_D's": 2.2}, "400 °C": {"prefactor_THz": 320.0, "log10_of_the_rate_per_second": {"r²SCAN": 5.9, "HSE06": 5.0, "DD-PBE0": 4.8, "HISS": 2.5, "HSE06, relaxed": 5.1}, "range_in_decades": 3.3, "H's_rate_over_D's": 1.8}}}, {"hop": "from H on metal to a hydroxyl", "saddles_on_the_way": 2, "H_moves_Å": [2.19], "film's_change": {"furthest_move": "In by 1.34 Å", "move_over_0.5_Å": "2 In, 1 Ga and 1 O", "bonds_broken": "3 In–O and 2 Ga–O", "bonds_made": "2 In–O and 1 Ga–O"}, "saddle": {"its_unstable_mode_moves_most": "H", "hydrogen": [{"nearest_O_Å": 1.478, "its_metals": "Ga at 1.80 Å (3 O), In at 2.20 Å (4 O)", "Bader_charge_e": -0.1}], "atoms_within_3.5_Å_of_the_moving_H_xyz": "H 0.00 0.00 0.00; O -0.24 0.81 1.21; Ga 0.35 -1.76 0.15; In 0.62 0.07 -2.11; In -0.73 2.38 -0.06; O -0.93 -1.99 1.44; O 2.10 -1.55 0.72; O 2.41 0.77 -1.44; In -2.01 -0.31 2.13; O -0.27 2.19 -2.16; O 1.20 3.07 0.36; In 1.34 2.06 2.31; O -2.62 1.96 -0.88; O 0.27 -3.31 -0.81", "imaginary_wavenumber_cm⁻¹": 1198}, "end": {"hydrogen_is": "a hydroxyl", "hydrogen": [{"nearest_O_Å": 0.976, "next_O_Å": 2.26, "between_those_O_Å": 3.22, "nearest_O's_metals": "In at 2.15 Å (5 O), In at 2.32 Å (6 O), In at 2.42 Å (6 O)", "Bader_charge_e": 0.58}], "trapped_electrons": {"of_the_highest_filled_level": "In with 4 O has 19% (and gains 0.65 e), Ga with 3 O has 19% (and gains 0.57 e)", "closest_of_those_metals": "In–Ga at 2.65 Å, against 3.51 in the perfect film"}}, "end_over_the_start_eV": {"r²SCAN": 0.18, "HSE06": 0.03, "DD-PBE0": 0.04, "HISS": 0.07, "HSE06, relaxed": 0.01}, "barrier_eV": {"r²SCAN": 1.33, "HSE06": 1.3, "DD-PBE0": 1.32, "HISS": 1.43, "HSE06, relaxed": 1.28}, "barrier's_range_across_methods": {"eV": 0.14, "percent_of_their_mean": 11}, "zero-point_change_eV": -0.04, "rates": {"100 °C": {"prefactor_THz": 140.0, "log10_of_the_rate_per_second": {"r²SCAN": -3.8, "HSE06": -3.4, "DD-PBE0": -3.6, "HISS": -5.1, "HSE06, relaxed": -3.2}, "range_in_decades": 1.9, "H's_rate_over_D's": 3.2}, "250 °C": {"prefactor_THz": 64.0, "log10_of_the_rate_per_second": {"r²SCAN": 1.0, "HSE06": 1.3, "DD-PBE0": 1.1, "HISS": 0.0, "HSE06, relaxed": 1.4}, "range_in_decades": 1.4, "H's_rate_over_D's": 2.0}, "400 °C": {"prefactor_THz": 48.0, "log10_of_the_rate_per_second": {"r²SCAN": 3.7, "HSE06": 3.9, "DD-PBE0": 3.8, "HISS": 3.0, "HSE06, relaxed": 4.1}, "range_in_decades": 1.1, "H's_rate_over_D's": 1.7}}}, {"hop": "H moves among the metals", "saddles_on_the_way": 2, "H_moves_Å": [3.95], "film's_change": {"furthest_move": "Ga by 0.75 Å", "move_over_0.5_Å": "1 Ga, 1 In and 1 O", "bonds_broken": "1 In–O", "bonds_made": "1 In–O"}, "saddle": {"its_unstable_mode_moves_most": "H", "hydrogen": [{"nearest_O_Å": 2.316, "its_metals": "Ga at 1.63 Å (3 O), Ga at 1.84 Å (4 O)", "Bader_charge_e": -0.44}], "atoms_within_3.5_Å_of_the_moving_H_xyz": "H 0.00 0.00 0.00; Ga -0.03 -0.45 -1.57; Ga 0.35 0.58 1.71; O 1.40 -1.00 1.56; O -1.89 -0.48 -1.27; O 1.79 -0.07 -1.50; O -1.49 0.81 1.70; O 1.21 2.14 1.38; In -2.63 1.17 -0.17; In 2.43 -1.55 -0.19; O -0.98 2.66 -0.75; Ga -2.13 -2.11 -0.31; O -1.48 -2.50 1.38; O -0.06 -1.64 -2.96", "imaginary_wavenumber_cm⁻¹": 191}, "end": {"hydrogen_is": "H on metal", "hydrogen": [{"nearest_O_Å": 2.418, "its_metals": "Ga at 1.63 Å (3 O), Ga at 1.97 Å (4 O), In at 2.41 Å (5 O)", "Bader_charge_e": -0.49}]}, "end_over_the_start_eV": {"r²SCAN": 1.99, "HSE06": 1.95, "DD-PBE0": 1.96, "HISS": 2.05, "HSE06, relaxed": 1.93}, "barrier_eV": {"r²SCAN": 2.77, "HSE06": 2.82, "DD-PBE0": 2.84, "HISS": 3.0, "HSE06, relaxed": 2.8}, "barrier's_range_across_methods": {"eV": 0.23, "percent_of_their_mean": 8}, "zero-point_change_eV": -0.01, "rates": {"100 °C": {"prefactor_THz": 48.0, "log10_of_the_rate_per_second": {"r²SCAN": -23.8, "HSE06": -24.5, "DD-PBE0": -24.6, "HISS": -26.8, "HSE06, relaxed": -24.1}, "range_in_decades": 3.0, "H's_rate_over_D's": 1.1}, "250 °C": {"prefactor_THz": 54.0, "log10_of_the_rate_per_second": {"r²SCAN": -13.0, "HSE06": -13.5, "DD-PBE0": -13.6, "HISS": -15.2, "HSE06, relaxed": -13.2}, "range_in_decades": 2.2, "H's_rate_over_D's": 1.1}, "400 °C": {"prefactor_THz": 58.0, "log10_of_the_rate_per_second": {"r²SCAN": -7.0, "HSE06": -7.4, "DD-PBE0": -7.5, "HISS": -8.7, "HSE06, relaxed": -7.2}, "range_in_decades": 1.7, "H's_rate_over_D's": 1.1}}}]}], "note_on_the_runs": "A run of rough relaxations has up to four, with the time of all and the steps of the longest.", "run_times": ["rough r²SCAN relaxations of a search, in our DFT code, 9 runs (180 atoms): 357 to 688 s each on 8 vCPUs (AMD EPYC, Intel Xeon).", "rough r²SCAN bands, with their saddles and descents, in our DFT code, 33 runs (180 atoms): 119 to 2,232 s each on 8 vCPUs (AMD EPYC).", "r²SCAN saddle search and single point, in our DFT code, 3 runs (180 atoms): 238 to 459 s each on 8 vCPUs (AMD EPYC).", "single points in HSE06, DD-PBE0, HISS, with the search for lower states, in our DFT code, 6 runs (180 atoms): 39 to 62 s each on one H200.", "HSE06 saddle search and single point, in our DFT code, 3 runs (180 atoms): 30 to 32 s each on one H200.", "r²SCAN relaxation and single point, in our DFT code, 3 runs (180 atoms): 170 to 242 s each on 8 vCPUs (AMD EPYC).", "HSE06 relaxation and single point, in our DFT code, 3 runs (180 atoms): 22 to 33 s each on one H200.", "the whole cell's rough r²SCAN force constants, by finite differences, in our DFT code, 4 runs (180 atoms): 192 to 264 s each on one H200."]}